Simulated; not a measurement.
{"material": "Pnma Ni₃B(010) on F-43m SiGe(110)", "family": "metals on semiconductors and insulators", "design": {"substrate": "SiGe", "film": "Ni3B", "fit": 1}, "method": "One abrupt interface between two stoichiometric slabs in vacuum, at 0 K, with the film strained to the substrate. Indices are on the axes of each space group's standard setting. Each crystal was relaxed beforehand in r²SCAN+rVV10 in VASP. The learned potential PET-MAD ranked its faces and endings, and with D3 chose the arrangement, and but for magnetic metals and some other magnets set the film's thinning and inner displacements and each slab's far face, which DFT holds as they are. r²SCAN+rVV10 in our DFT code (PAW, 480 eV, dipole correction) relaxed up to 6 Å on each side of the interface, and the same atoms of each slab alone, for up to three pairs of endings. The values are those of the pair with the highest work of separation less the cost of its two cuts, which is the potential's less what the bare slabs gain in DFT. Band edges are those of the unstrained bulk crystals in HSE06, plus any spin–orbit shift from r²SCAN in VASP, lined up by the atoms' potentials in each slab's middle, and followed to the interface along any field there.", "check_against_measurements": {"summary": "The barriers were compared with published measurements on 249 pairs, whatever face was measured and with a pair's two barriers related by its measured gap, and were 0.45 eV off for electrons and 0.53 for holes (root mean square), with the largest misses on wide gaps. Their differences between two substrates under one metal beat predicting none, though for electrons only narrowly without the gaps of over 5 eV, but those between two metals on one substrate didn't: they were 0.44 eV off against 0.38, though 70% of those measured at 0.2 eV or more had the right sign. The works were compared with those of 62 pairs, mostly from liquid drops on ceramics or glass and then raised by 28% (the median by which the solid metals' calculated surface energies exceed their liquids' measured surface tensions), and were 0.76 J/m² too high on average, most of all on nitrides, SiC and diamond, and their differences were worse than predicting none (1.04 against 0.54 J/m²). The dipole is unchecked. Where two metals' barriers were calculated to differ by 0.65 eV or more, the measured difference was typically a third of that, so a ranking of metals is the calculation's, and may not hold in real contacts. The 25 electron barriers that were calculated at 0.6 eV or less, with 1.5 eV or more for holes, were 0.5 eV too low on average. About a fifth of the library was added after this comparison: most of its magnets, ordered alloys and semimetals, every crystal of over 24 atoms, and those with Pr, Nd or a noble gas. Eleven electron barriers with those metals, seven of them Cr's, were then 0.77 eV off, or 0.43 without Cr on BN, which was 2.2 eV too low. Three more were stopped unfinished.", "properties": {"electron barrier": {"bar": "missed, with an error in a change of substrate of 0.63 eV, against a bar of 0.40 and 1.31 for predicting no change", "least_change_taken_as_resolved": "0.65 eV"}, "hole barrier": {"bar": "missed, with an error in a change of substrate of 0.80 eV, against a bar of 0.40 and 1.71 for predicting no change", "least_change_taken_as_resolved": "0.8 eV"}}, "failed": {"a barrier's change between two metals on one substrate": "an error of 0.44 eV, against a bar of 0.40 and 0.38 for predicting no change", "work of separation": "an error in a change of 1.04 J/m², against a bar of 0.45 and 0.54 for predicting no change"}}, "known_limit": "Against measurements of liquid metals on crystals with a gap, this method's works of separation did worse than predicting no change. They are those of ideal, clean faces, and can be many times the measured ones, above all on diamond, SiC and nitrides. Our DFT code often warns that a k-mesh, which is shifted off Γ, lacks the crystal's symmetry. For 107 bulk crystals with that warning, the HSE06 gaps were within 0.1 eV of VASP's. Its effect on the slabs is untested.", "warnings": ["Nothing tests how far the two crystals would react in time, or whether this interface could be grown. Other faces, endings or oxygen contents can give very different values."], "caution": "Some of these results are doubtful; see the notes after them.", "substrate": {"formula": "SiGe", "space_group": "F-43m", "lattice_lengths_A": [5.53, 5.53, 5.53], "face": "(110)", "cells_in_the_ending": 1, "outer_planes_before_relaxing": "SiGe, SiGe at 2.0 Å", "on_the_relaxed_bare_face": "each element's outermost atom lies at a depth of 0.0 Å for Ge and 0.8 Å for Si", "hse06_gap_eV": 1.01, "r2scan_rvv10_gap_without_spin_orbit_coupling_eV": 0.72, "spin_orbit_coupling_included": true, "bare_ionisation_energy_eV": 5.18, "bare_electron_affinity_eV": 4.17}, "film": {"formula": "Ni3B", "space_group": "Pnma", "lattice_lengths_A": [5.139, 6.54, 4.328], "face": "(010)", "cells_in_the_ending": 1, "outer_planes_before_relaxing": "Ni₂, Ni₂ at 0.8 Å, Ni₂B₂ at 2.0 Å", "on_the_relaxed_bare_face": "each element's outermost atom lies at a depth of 0.0 Å for Ni and 1.9 Å for B", "note": "The lattice lengths are the unstrained crystal's, and the bare levels the strained film's.", "bare_work_function_eV": 4.95}, "fit": "4 cells of Ni₃B(010) on 4 of SiGe(110), with [101] along [1-1-2], in 86.5 Å² and 232 atoms; the film is strained by +0.8% and −3.5% in the plane and +1.7% along its normal", "values": {"electron_barrier_eV": 0.75, "hole_barrier_eV": 0.26, "work_of_separation_J_per_m2": 4.4, "shortest_distance_across_A": 2.13, "interface_dipole_eV": 0.03}, "standard_errors": {}, "definitions": {"electron_barrier_eV": "The substrate's conduction edge less the Fermi level.", "hole_barrier_eV": "The Fermi level less the substrate's valence edge.", "work_of_separation_J_per_m2": "The energy to part the interface into two relaxed slabs, with the film still strained.", "shortest_distance_across_A": "The shortest distance between an atom of the substrate and one of the film.", "interface_dipole_eV": "How far joining raises the film's levels against the substrate's, from where a common vacuum level puts them."}, "search": ["the learned potential PET-MAD, with D3's dispersion, relaxed 48 placings of 3 pairs of endings, and has a work of separation of 4.55 J/m² for this one", "SiGe ends, before relaxing and in one cell of its face, in SiGe, SiGe at 2.0 Å", "Ni₃B ends, before relaxing and in one cell of its face, in Ni₂, Ni₂ at 0.8 Å, Ni₂B₂ at 2.0 Å", "the far face of SiGe, away from the interface, is capped with hydrogen, which the count of atoms includes"], "other_endings": ["in the same DFT with Ni₃B ending in Ni₂, Ni₂B₂ at 1.2 Å, Ni₂ at 2.5 Å, which ranks 0.39 J/m² behind: electron barrier 0.87 eV, hole barrier 0.14 eV, dipole −0.65 eV and work of separation 3.79 J/m², with a bare work function of 4.39 eV for Ni₃B and Ni–Si nearest across (its joined cell's furthest atom, of Si, moved 1.66 Å; less sure, for states deep in a bare slab's gap, a rearranged joined cell and the start of a reaction or of mixing)"], "bonding": "shortest distance across 2.13 Å (Ni–Si, the film's atom first); contacts within 1.17 times their covalent radii and 0.7 Å of both atoms' shortest: Ni–Si 25.4 per nm² at 2.13–2.72 Å, Ni–Ge 26.6 per nm² at 2.25–2.80 Å", "structure": {"cell_A": [[3.911, 5.53, 0.0], [-11.732, 5.53, 0.0], [0.0, 0.0, 50.4]], "symbols": "Ge Si Ge Si Ge Si Ge Si Ge Si Ge Si Ge Si Ge Si Ge Si Ge Si Ge Si Ge Si H H Ge Si Ge Si Ge Si Ge Si Ge Si Ge Si Ge Si Ge Si Ge Si Ge Si Ge Si Ge Si H H Ge Si Ge Si Ge Si Ge Si Ge Si Ge Si Ge Si Ge Si Ge Si Ge Si Ge Si Ge Si H H Ge Si Ge Si Ge Si Ge Si Ge Si Ge Si Ge Si Ge Si Ge Si Ge Si Ge Si Ge Si H H Ni Ni B B Ni Ni Ni Ni Ni Ni B B Ni Ni Ni Ni Ni Ni B B Ni Ni Ni Ni Ni Ni B B Ni Ni Ni Ni Ni Ni B B Ni Ni Ni Ni Ni Ni B B Ni Ni Ni Ni Ni Ni B B Ni Ni Ni Ni Ni Ni B B Ni Ni Ni Ni Ni Ni B B Ni Ni Ni Ni Ni Ni B B Ni Ni Ni Ni Ni Ni B B Ni Ni Ni Ni Ni Ni B B Ni Ni Ni Ni Ni Ni B B Ni Ni Ni Ni Ni Ni B B Ni Ni Ni Ni Ni Ni B B Ni Ni Ni Ni Ni Ni B B Ni Ni Ni Ni", "substrate_atoms": 104, "positions_from_the_learned_potential_A": [[-5.86, 8.28, 8.43], [-3.9, 6.93, 8.41], [-7.81, 5.53, 10.35], [-5.86, 9.68, 10.35], [-5.86, 8.3, 12.3], [-7.82, 6.91, 12.3], [-7.82, 5.53, 14.26], [-5.87, 9.68, 14.26], [-5.87, 8.3, 16.21], [-7.82, 6.91, 16.21], [3.91, 5.53, 18.17], [-5.87, 9.68, 18.17], [-5.87, 8.3, 20.12], [-7.82, 6.91, 20.12], [-7.82, 5.53, 22.08], [-5.87, 9.68, 22.08], [-5.87, 8.3, 24.03], [-7.82, 6.91, 24.03], [-7.82, 5.53, 26.0], [-5.86, 9.69, 26.01], [-5.95, 8.49, 28.08], [-7.8, 6.98, 27.93], [-7.59, 6.29, 30.2], [-5.88, 8.98, 30.86], [-5.86, 9.17, 7.18], [-3.9, 6.05, 7.21], [-1.95, 8.28, 8.43], [0.01, 6.93, 8.41], [-3.9, 5.53, 10.35], [-5.86, 4.15, 10.35], [-5.86, 2.77, 12.3], [-3.91, 6.91, 12.3], [-3.91, 5.53, 14.26], [-5.87, 4.15, 14.26], [-5.87, 2.77, 16.21], [-3.91, 6.91, 16.21], [-7.82, 5.53, 18.17], [-5.87, 4.15, 18.17], [-5.87, 2.77, 20.12], [-3.91, 6.91, 20.12], [-3.91, 5.53, 22.08], [-5.87, 4.15, 22.08], [-5.87, 2.77, 24.03], [-3.91, 6.91, 24.03], [-3.96, 5.54, 26.03], [-5.89, 4.14, 25.98], [-1.95, 8.1, 27.77], [-4.07, 6.96, 27.98], [-4.27, 6.02, 30.16], [-5.56, 3.14, 30.0], [-5.86, 3.64, 7.18], [0.01, 6.05, 7.21], [-9.77, 8.28, 8.43], [-7.81, 6.93, 8.41], [-11.72, 5.53, 10.35], [1.96, 4.15, 10.35], [-9.77, 8.3, 12.3], [0.0, 1.38, 12.3], [0.0, 0.0, 14.26], [1.96, 4.15, 14.26], [1.96, 2.77, 16.21], [-0.0, 1.38, 16.21], [-0.0, 5.53, 18.17], [1.96, 4.15, 18.17], [1.96, 2.77, 20.12], [-0.0, 1.38, 20.12], [0.0, 0.0, 22.08], [1.96, 4.15, 22.08], [1.96, 2.77, 24.03], [-0.0, 1.38, 24.03], [-7.8, 11.02, 25.9], [1.97, 4.17, 25.96], [1.96, 2.82, 27.89], [0.07, 1.38, 27.76], [-11.38, 5.72, 29.77], [1.46, 3.35, 30.23], [1.96, 3.64, 7.18], [-7.81, 6.05, 7.21], [-1.95, 2.75, 8.43], [0.01, 1.4, 8.41], [0.01, 5.53, 10.35], [-1.95, 4.15, 10.35], [-1.95, 2.77, 12.3], [0.0, 6.91, 12.3], [-0.0, 5.53, 14.26], [-1.96, 4.15, 14.26], [-1.96, 2.77, 16.21], [-0.0, 6.91, 16.21], [-3.91, 5.53, 18.17], [-1.96, 4.15, 18.17], [-1.96, 2.77, 20.12], [-0.0, 6.91, 20.12], [-0.0, 5.53, 22.08], [-1.96, 4.15, 22.08], [-1.96, 2.77, 24.03], [-0.0, 6.91, 24.03], [0.01, 5.49, 25.98], [-1.98, 4.16, 26.01], [-1.9, 2.73, 27.92], [0.08, 6.84, 27.94], [0.17, 6.31, 30.33], [-1.7, 3.44, 30.23], [-1.95, 3.64, 7.18], [0.01, 0.52, 7.21], [-4.76, 5.99, 43.22], [-2.54, 7.71, 43.17], [-7.75, 4.38, 43.04], [-4.91, 3.36, 43.05], [-6.15, 4.4, 42.05], [-4.52, 8.38, 42.06], [-3.37, 6.48, 41.13], [-5.01, 2.48, 41.12], [-4.78, 4.84, 39.92], [-3.11, 8.7, 39.92], [-1.83, 6.55, 39.89], [-4.64, 7.4, 39.89], [-5.01, 2.45, 38.66], [-3.38, 6.49, 38.66], [-4.54, 8.38, 37.83], [-6.17, 4.34, 37.84], [-4.78, 5.99, 36.58], [-2.54, 7.67, 36.58], [-7.72, 4.28, 36.58], [-4.91, 3.45, 36.58], [-6.17, 4.35, 35.35], [-4.54, 8.39, 35.36], [-3.39, 6.46, 34.63], [-5.03, 2.43, 34.47], [-4.82, 4.79, 33.3], [-3.08, 8.81, 33.27], [-1.81, 6.37, 33.43], [-4.57, 7.47, 33.46], [-1.23, 7.72, 31.94], [-3.38, 6.44, 32.29], [-3.74, 8.34, 30.94], [-6.15, 4.79, 31.22], [1.11, 3.22, 43.22], [3.33, 4.94, 43.17], [-1.88, 1.62, 43.04], [-10.78, 6.12, 43.05], [-0.28, 1.63, 42.05], [1.35, 5.61, 42.06], [2.5, 3.71, 41.13], [-10.87, 5.24, 41.12], [1.09, 2.07, 39.92], [2.76, 5.93, 39.92], [-7.7, 9.32, 39.89], [1.23, 4.63, 39.89], [-10.88, 5.21, 38.66], [2.49, 3.73, 38.66], [1.33, 5.62, 37.83], [-0.31, 1.57, 37.84], [1.09, 3.22, 36.58], [3.33, 4.9, 36.58], [-1.85, 1.52, 36.58], [-10.78, 6.21, 36.58], [-0.31, 1.6, 35.34], [1.33, 5.62, 35.34], [2.48, 3.71, 34.59], [-10.88, 5.24, 34.5], [1.05, 2.1, 33.28], [2.78, 6.0, 33.26], [-7.66, 9.22, 33.46], [1.31, 4.62, 33.34], [-7.06, 10.6, 31.97], [-9.11, 9.14, 32.19], [2.21, 5.47, 30.87], [-0.25, 1.93, 31.19], [-3.78, 1.84, 43.22], [-1.56, 3.56, 43.17], [-2.86, 5.77, 43.04], [-0.02, 4.74, 43.05], [-1.26, 5.78, 42.05], [-3.54, 4.23, 42.06], [-2.39, 2.33, 41.13], [-0.12, 3.86, 41.12], [0.11, 6.22, 39.92], [-2.13, 4.55, 39.92], [-0.85, 2.4, 39.89], [-3.66, 3.25, 39.89], [-0.13, 3.83, 38.66], [-2.4, 2.34, 38.66], [-3.56, 4.24, 37.83], [-1.29, 5.72, 37.84], [-3.8, 1.84, 36.58], [-1.56, 3.52, 36.58], [-2.83, 5.66, 36.58], [-0.02, 4.83, 36.58], [-1.29, 5.7, 35.34], [-3.56, 4.2, 35.34], [-2.41, 2.33, 34.45], [-0.14, 3.84, 34.45], [0.11, 6.16, 33.28], [-2.14, 4.38, 33.12], [-0.91, 2.53, 33.14], [-3.74, 3.13, 33.14], [0.06, 4.21, 31.8], [-2.51, 2.11, 31.9], [-3.76, 4.02, 31.14], [-1.87, 5.54, 30.81], [-9.64, 4.6, 43.22], [-7.43, 6.33, 43.17], [-8.72, 8.53, 43.04], [-5.89, 7.51, 43.05], [-7.12, 8.55, 42.05], [-9.4, 7.0, 42.06], [-8.26, 5.1, 41.13], [-5.98, 6.62, 41.12], [-5.75, 8.99, 39.92], [-8.0, 7.31, 39.92], [-6.72, 5.17, 39.89], [-9.53, 6.01, 39.89], [-5.99, 6.6, 38.66], [-8.26, 5.11, 38.66], [-9.43, 7.0, 37.83], [-7.15, 8.49, 37.84], [-9.67, 4.6, 36.58], [-7.43, 6.28, 36.58], [-8.7, 8.43, 36.58], [-5.89, 7.59, 36.58], [-7.15, 8.48, 35.35], [-9.43, 6.99, 35.34], [-8.27, 5.11, 34.49], [-5.99, 6.59, 34.5], [-5.75, 8.98, 33.27], [-7.97, 7.21, 33.2], [-6.76, 5.31, 33.21], [-9.59, 6.0, 33.2], [-5.79, 6.98, 31.9], [-8.4, 4.98, 31.95], [-9.58, 6.94, 31.16], [-7.89, 8.88, 29.84]], "relaxed_positions_A": [[-5.86, 8.28, 8.43], [-3.9, 6.93, 8.41], [-7.81, 5.53, 10.35], [-5.86, 9.68, 10.35], [-5.86, 8.3, 12.3], [-7.82, 6.91, 12.3], [-7.82, 5.53, 14.26], [-5.87, 9.68, 14.26], [-5.87, 8.3, 16.21], [-7.82, 6.91, 16.21], [3.91, 5.53, 18.17], [-5.87, 9.68, 18.17], [-5.87, 8.3, 20.12], [-7.82, 6.91, 20.12], [-7.82, 5.53, 22.08], [-5.87, 9.68, 22.08], [-5.87, 8.3, 24.03], [-7.82, 6.91, 24.03], [-7.83, 5.53, 25.99], [-5.87, 9.69, 26.0], [-5.97, 8.51, 28.1], [-7.8, 6.95, 27.93], [-7.56, 6.29, 30.2], [-5.85, 9.0, 30.87], [-5.86, 9.17, 7.18], [-3.9, 6.05, 7.21], [-1.95, 8.28, 8.43], [0.01, 6.93, 8.41], [-3.9, 5.53, 10.35], [-5.86, 4.15, 10.35], [-5.86, 2.77, 12.3], [-3.91, 6.91, 12.3], [-3.91, 5.53, 14.26], [-5.87, 4.15, 14.26], [-5.87, 2.77, 16.21], [-3.91, 6.91, 16.21], [-7.82, 5.53, 18.17], [-5.87, 4.15, 18.17], [-5.87, 2.77, 20.12], [-3.91, 6.91, 20.12], [-3.91, 5.53, 22.08], [-5.87, 4.15, 22.08], [-5.87, 2.77, 24.03], [-3.91, 6.91, 24.03], [-3.96, 5.54, 26.02], [-5.89, 4.15, 25.97], [-1.97, 8.12, 27.76], [-4.08, 6.96, 27.98], [-4.27, 6.03, 30.17], [-5.6, 3.15, 30.0], [-5.86, 3.64, 7.18], [0.01, 6.05, 7.21], [-9.77, 8.28, 8.43], [-7.81, 6.93, 8.41], [-11.72, 5.53, 10.35], [1.96, 4.15, 10.35], [-9.77, 8.3, 12.3], [0.0, 1.38, 12.3], [0.0, 0.0, 14.26], [1.96, 4.15, 14.26], [1.96, 2.77, 16.21], [0.0, 1.38, 16.21], [0.0, 5.53, 18.17], [1.96, 4.15, 18.17], [1.96, 2.77, 20.12], [0.0, 1.38, 20.12], [0.0, 0.0, 22.08], [1.96, 4.15, 22.08], [1.96, 2.77, 24.03], [0.0, 1.38, 24.03], [-7.82, 11.02, 25.89], [1.96, 4.15, 25.96], [1.96, 2.8, 27.91], [0.04, 1.37, 27.74], [-11.4, 5.72, 29.76], [1.46, 3.35, 30.23], [1.96, 3.64, 7.18], [-7.81, 6.05, 7.21], [-1.95, 2.75, 8.43], [0.01, 1.4, 8.41], [0.01, 5.53, 10.35], [-1.95, 4.15, 10.35], [-1.95, 2.77, 12.3], [0.0, 6.91, 12.3], [0.0, 5.53, 14.26], [-1.96, 4.15, 14.26], [-1.96, 2.77, 16.21], [0.0, 6.91, 16.21], [-3.91, 5.53, 18.17], [-1.96, 4.15, 18.17], [-1.96, 2.77, 20.12], [0.0, 6.91, 20.12], [0.0, 5.53, 22.08], [-1.96, 4.15, 22.08], [-1.96, 2.77, 24.03], [0.0, 6.91, 24.03], [0.01, 5.49, 25.98], [-1.97, 4.17, 26.01], [-1.9, 2.76, 27.94], [0.07, 6.87, 27.92], [0.18, 6.3, 30.32], [-1.68, 3.45, 30.25], [-1.95, 3.64, 7.18], [0.01, 0.52, 7.21], [-4.75, 5.99, 43.25], [-2.53, 7.71, 43.2], [-7.74, 4.39, 43.07], [-4.9, 3.36, 43.08], [-6.14, 4.4, 42.07], [-4.51, 8.38, 42.09], [-3.36, 6.48, 41.16], [-5.0, 2.48, 41.15], [-4.77, 4.84, 39.94], [-3.1, 8.7, 39.94], [-1.83, 6.55, 39.92], [-4.63, 7.4, 39.91], [-5.01, 2.45, 38.69], [-3.37, 6.49, 38.68], [-4.53, 8.39, 37.86], [-6.17, 4.34, 37.86], [-4.77, 5.99, 36.61], [-2.53, 7.67, 36.61], [-7.71, 4.28, 36.61], [-4.9, 3.45, 36.61], [-6.16, 4.34, 35.38], [-4.54, 8.41, 35.37], [-3.37, 6.48, 34.65], [-5.0, 2.42, 34.5], [-4.8, 4.77, 33.32], [-3.04, 8.8, 33.32], [-1.8, 6.37, 33.44], [-4.56, 7.49, 33.46], [-1.22, 7.7, 31.95], [-3.38, 6.41, 32.32], [-3.72, 8.33, 31.01], [-6.12, 4.8, 31.24], [1.12, 3.22, 43.25], [3.33, 4.94, 43.2], [-1.87, 1.62, 43.07], [-10.77, 6.13, 43.08], [-0.27, 1.63, 42.07], [1.36, 5.62, 42.09], [2.5, 3.72, 41.16], [-10.87, 5.24, 41.15], [1.1, 2.07, 39.94], [2.76, 5.93, 39.94], [-7.69, 9.32, 39.92], [1.23, 4.63, 39.91], [-10.87, 5.21, 38.69], [2.5, 3.73, 38.68], [1.33, 5.62, 37.86], [-0.3, 1.58, 37.86], [1.09, 3.22, 36.61], [3.33, 4.9, 36.61], [-1.85, 1.52, 36.61], [-10.77, 6.21, 36.61], [-0.31, 1.6, 35.37], [1.33, 5.63, 35.37], [2.49, 3.72, 34.59], [-10.86, 5.24, 34.53], [1.06, 2.1, 33.29], [2.8, 6.0, 33.3], [-7.64, 9.24, 33.47], [1.32, 4.62, 33.32], [-7.04, 10.62, 31.98], [-9.09, 9.13, 32.19], [2.22, 5.46, 30.9], [-0.22, 1.93, 31.21], [-3.77, 1.84, 43.25], [-1.55, 3.56, 43.2], [-2.85, 5.77, 43.07], [-0.02, 4.74, 43.08], [-1.25, 5.78, 42.07], [-3.53, 4.23, 42.09], [-2.39, 2.33, 41.16], [-0.11, 3.86, 41.15], [0.12, 6.22, 39.94], [-2.12, 4.55, 39.94], [-0.85, 2.4, 39.92], [-3.66, 3.25, 39.91], [-0.12, 3.83, 38.69], [-2.39, 2.35, 38.68], [-3.56, 4.24, 37.86], [-1.28, 5.72, 37.86], [-3.79, 1.84, 36.61], [-1.55, 3.52, 36.61], [-2.83, 5.66, 36.61], [-0.01, 4.83, 36.61], [-1.28, 5.69, 35.36], [-3.55, 4.2, 35.36], [-2.39, 2.34, 34.48], [-0.12, 3.84, 34.45], [0.14, 6.18, 33.3], [-2.13, 4.38, 33.11], [-0.89, 2.52, 33.16], [-3.73, 3.1, 33.14], [0.06, 4.24, 31.79], [-2.49, 2.11, 31.9], [-3.76, 4.01, 31.15], [-1.88, 5.56, 30.82], [-9.64, 4.6, 43.25], [-7.42, 6.33, 43.2], [-8.72, 8.53, 43.07], [-5.88, 7.51, 43.08], [-7.12, 8.55, 42.07], [-9.4, 7.0, 42.09], [-8.25, 5.1, 41.16], [-5.98, 6.63, 41.15], [-5.75, 8.99, 39.94], [-7.99, 7.32, 39.94], [-6.71, 5.17, 39.92], [-9.52, 6.01, 39.91], [-5.98, 6.6, 38.69], [-8.26, 5.11, 38.68], [-9.42, 7.0, 37.86], [-7.15, 8.49, 37.86], [-9.66, 4.6, 36.61], [-7.42, 6.29, 36.61], [-8.69, 8.43, 36.61], [-5.88, 7.6, 36.61], [-7.15, 8.47, 35.36], [-9.42, 7.0, 35.36], [-8.25, 5.13, 34.51], [-5.97, 6.59, 34.5], [-5.74, 9.02, 33.3], [-7.96, 7.21, 33.2], [-6.74, 5.3, 33.22], [-9.57, 5.99, 33.23], [-5.8, 6.99, 31.93], [-8.37, 4.99, 31.96], [-9.57, 6.94, 31.17], [-7.84, 8.86, 29.87]], "largest_force_eV_per_A": 0.012}, "notes_on_the_results": {"warnings": ["Alone, the slab of SiGe has states deep in its gap, as a face that isn't fully reconstructed does. Its bare levels, the dipole and the work may therefore be far from a real surface's, and so may the line-up where the crystals hardly bond.", "The joined cell has rearranged, moving an atom of Ni in Ni₃B by 1.6 Å, and another search could end elsewhere.", "The crystals have begun to react or mix, and the values include that. These atoms have lost at least half of their shortest bonds to their own crystal, and are bonded to the other: 2 Ge of SiGe (from Si to Ni) and 2 Si of SiGe (from Ge to Ni)."]}, "run_times": ["structure search with the learned potential PET-MAD and D3 (232 atoms): 710 s on 16 vCPUs (AMD EPYC).", "r²SCAN+rVV10 potentials and edges of a bulk crystal in our DFT code (2 atoms): 3 s on 16 vCPUs (AMD EPYC).", "HSE06 band edges of a bulk crystal in our DFT code (2 atoms): 4 s on 16 vCPUs (AMD EPYC).", "r²SCAN+rVV10 relaxation of a slab in our DFT code, 5 runs (104 to 232 atoms): 160 to 1,837 s each on 16 vCPUs (AMD EPYC).", "r²SCAN+rVV10 single point of a slab in our DFT code, 2 runs (232 atoms): 728 to 779 s each on 60 vCPUs (Intel Xeon).", "r²SCAN+rVV10 single point of a slab in our DFT code, 3 runs (104 to 128 atoms): 236 to 638 s each on 16 vCPUs (AMD EPYC, Intel Xeon)."]}